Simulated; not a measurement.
{"film": "amorphous In–Ga–Sn–Zn oxide (In:Ga:Sn:Zn = 2:1:1:2)", "defect": "an oxygen vacancy", "series": "Oxygen vacancies in amorphous In–Ga–Sn–Zn oxide (In:Ga:Sn:Zn = 2:1:1:2), from site to site", "method": "Plane-wave PAW DFT in our DFT code, at the one k-point (¼, ¼, ¼) and at the film's own fixed lattice. r²SCAN found the structures, with the middle of a smooth cutoff at 330 eV in the searches and then at 540 eV. HSE06, DD-PBE0 and HISS are single points at those structures, at 510 eV. DD-PBE0 has 1/ε∞ = 0.259 of exact exchange, by the film's calculated ε∞, and HISS is a double range-separated hybrid. An even number of electrons was relaxed without spin, and then tested for a lower magnetic state in r²SCAN, but in the hybrids only at saddles with a narrow gap. \"HSE06, relaxed\" is no single point, but has each structure converged again in HSE06. At each charge DFT relaxed starting structures about the site, and for a full shell that stayed there a learned potential proposed more. The lowest form at the site was taken, which needn't be the lowest in the cell. Where hops were searched, it then settled, step by step, into any lower minimum that it reaches with its electrons kept, either over less than 0.2 eV or, if that minimum is no hop away, by a way no higher than its lowest hop. Values are for the settled form unless they say otherwise. A vacancy lies at that O site of the perfect film which is left over when all O are matched to those by the least movement, so it can move while trapped electrons stay on some of the same metals. An ionised one often settles at another site, and its main level then includes that move. Annealing, which wasn't done, would let an ionised one find lower sites and the glass close up further about it, and so raise its levels. Where no other start held two electrons, some moved metals or an O by 1 to 3 Å to make room for them, and how fast such a form arises is unknown. A hop moves an O or H by over 1.5 Å to another site, or changes what an H is bonded to. It keeps any trapped electrons at every minimum and saddle on its way, and in r²SCAN has a barrier back of at least 0.15 eV. Its barrier is r²SCAN's highest saddle over the start, with no zero-point energy or correction for images. Where it has several, those within 0.1 eV of that one were tested too, and some lower ones, as where its prefactor is large. Its rate adds the waiting time over any of them that lengthens the wait by a quarter or more in some method. An untested one may still be the slowest. A rate is along that one way, and counts no time in any minimum but the start. A hop's end may fall further. A single hop may be undone, so these aren't the activation energies of diffusion. Climbing-image nudged elastic bands (NEBs) ran towards the likeliest neighbouring minima. A saddle was sought at each hump, and any that converged was relaxed down both sides, until saddles, or NEBs with no hump, joined the two ends, or a few rounds had run. The lowest hops found are given, with each sort of end in turn. Rates are from harmonic transition-state theory with quantum modes and no thermal expansion, times Skodje and Truhlar's tunnelling factor for a parabolic barrier. A prefactor is one saddle's rate divided by exp(−barrier/kT), so it includes the zero-point energy, which the barrier leaves out. Every method's rate has r²SCAN's prefactor, in which any other mode within 15 cm⁻¹ of zero counts as 15. The modes are the whole cell's, at the lower cutoff. Structures and charges are r²SCAN's. A metal counts as bonded to O and to H within 2.65 and 2.45 Å for In, 2.35 and 2.2 Å for Ga, 2.6 and 2.35 Å for Sn and 2.5 and 2.25 Å for Zn. A bond to O is broken or made if it passes that by 0.15 Å on both sides. Coordinates are in Å from the O, the vacant site, the H or the middle of two H.", "film's_making": "The film is modelled by 6 cubic and periodic cells of 145 atoms, with no surface and no hydrogen of their own. They're fully oxidised (In at +3, Ga at +3, Sn at +4, Zn at +2), so no cation dopes them, and they have no carriers. A learned potential cooled each from a melt, at 30 K/ps from 1,900 to 700 K, at no pressure. Its cations began mixed at random, and cells so small can't show whether they would separate. 1 more of this film's cells was dropped for beginning to crystallise. r²SCAN relaxed the cells to zero pressure, though a cube keeps a shear stress, mostly of 1 to 2 GPa, and aged them: it put a vacancy (neutral, and +2) or a proton at each O, or a hydride beside each metal atom, relaxed, undid that and relaxed again, and kept forms that were over 0.04 eV lower with no O–O or metal–metal bond. A wider search can still find lower ones. A sputtered or ALD film isn't made so, and its structure may differ.", "known_errors": "A random sample of defects was repeated, across some tens of amorphous oxides of In or Sn with various other cations. At the same structures, 55 r²SCAN barriers differed in VASP by 0.04 eV (root mean square; 5% of their mean). Against the RPA at the same structures, 227 barriers differed by 14% of their mean in r²SCAN, 8% in HSE06, 7% in DD-PBE0 and 18% in HISS (root mean squares). On average r²SCAN's were 7% lower, and HISS's 7% higher. The following tests are of the same methods in amorphous In–Ga–Zn oxides, and not in this film. At 34 sites r²SCAN's search was repeated with twice the effort and another seed. Of their 50 lowest barriers, 37 stayed within 0.05 eV. The rest moved by a median of 24%, and three several-fold, mostly as the defect began in another form. At the full cutoff and with opposite finite differences, 12 hops' r²SCAN prefactors moved by 0.08 of a decade (root mean square; 20%), but the harmonic approximation itself wasn't tested. Converged again in cells eight times as large, in r²SCAN at the lower cutoff, 61 barriers moved by 0.10 eV (root mean square; 12% of their mean), and most where the defect rearranges the film widely. Nine more had saddles whose filled level lay over r²SCAN's conduction edge or within 0.3 eV of it, and at least four of those ionised. Even with their electrons kept at the defect, the nine fell by 25% on average (17% in HSE06 at those structures), and two by over 75%. ", "lab_check": "Nothing that this method gives for defects in this film has been checked against measurements. Against six measured amorphous oxides with Sn or Mg, HSE06's gaps were on average 31% too narrow, and HISS's and DD-PBE0's 12 and 15% off (root mean squares). What follows is of the same method in oxides of In, Ga and Zn alone. We found no measured barrier or rate that is known to be this defect's, so these values are unchecked. Models of films' anneals and transistors' drift that were built on like calculations have missed their tests against measurements.", "cell": {"atoms": "In20 Ga10 Sn10 Zn20 O85", "side_Å": 12.12, "film's_density_g/cm³": 6.36}, "site": "cell 5, site 90 (InSn2), an O that was chosen at random, apart from its cell's others", "charges": [{"charge": "+2", "start": {"vacant_O_site_in_the_perfect_film,_which_isn't_the_chosen_one": {"its_metals_(and_how_many_O_each_has)": "Ga at 1.93 Å (5 O), Zn at 1.97 Å (4 O), Zn at 2.12 Å (4 O), Zn at 2.14 Å (5 O)", "Bader_charge_e": -1.3, "electron's_potential_energy_over_the_mean_at_O_eV": -0.09}}, "search": "22 relaxations at neighbouring places, 46 NEBs and 48 saddles", "hops": [{"hop": "the vacancy moves", "saddles_on_the_way": 2, "at_the_highest": "a rearrangement on the way", "film's_change": {"furthest_move": "O by 1.57 Å", "move_over_0.5_Å": "7 O, 1 Zn and 1 In", "bonds_broken": "2 In–O and 4 Zn–O", "bonds_made": "2 In–O and 2 Zn–O"}, "saddle": {"its_unstable_mode_moves_most": "O", "moving_O's_metals": "Sn at 2.01 Å (5 O), Sn at 2.05 Å (6 O), In at 2.43 Å (6 O)", "atoms_within_3.5_Å_of_the_moving_O_xyz": "O 0.00 0.00 0.00; Sn 1.78 0.56 0.75; Sn -1.14 -0.94 -1.41; In -1.15 2.06 0.57; O 0.43 1.65 1.86; O -2.39 0.74 -0.91; In -1.43 -0.90 2.07; O -2.08 -1.77 0.21; O -0.30 -0.03 -2.97; O 2.93 -0.59 -0.58; O -2.28 1.03 1.97; O 0.09 -2.51 -1.97; O 2.31 -0.76 2.11; O 1.83 1.90 -1.98; Ga 0.25 1.75 -2.87", "imaginary_wavenumber_cm⁻¹": 57}, "end": {"metals_about_the_emptied_site": "InSn2"}, "end_over_the_start_eV": {"r²SCAN": 0.08, "HSE06": -0.01, "DD-PBE0": -0.01, "HISS": 0.01}, "barrier_eV": {"r²SCAN": 0.25, "HSE06": 0.14, "DD-PBE0": 0.13, "HISS": 0.03}, "barrier's_range_across_methods": {"eV": 0.22, "percent_of_their_mean": 164}, "zero-point_change_eV": 0.03, "other_saddles_that_slow_it": [{"over_r²SCAN's_highest_eV": {"r²SCAN": -0.09, "HSE06": -0.06, "DD-PBE0": -0.05, "HISS": 0.05}, "imaginary_wavenumber_cm⁻¹": 60, "zero-point_change_eV": 0.02, "prefactor_THz": {"100 °C": 1.4, "250 °C": 1.5, "400 °C": 1.5}}], "rates": {"100 °C": {"prefactor_THz": 0.69, "log10_of_the_rate_per_second": {"r²SCAN": 8.5, "HSE06": 10.0, "DD-PBE0": 10.1, "HISS": 11.0}, "range_in_decades": 2.5}, "250 °C": {"prefactor_THz": 0.84, "log10_of_the_rate_per_second": {"r²SCAN": 9.5, "HSE06": 10.5, "DD-PBE0": 10.6}, "range_in_decades": 1.1}, "400 °C": {"prefactor_THz": 0.91, "log10_of_the_rate_per_second": {"r²SCAN": 10.1, "HSE06": 10.8, "DD-PBE0": 10.9}, "range_in_decades": 0.8}}, "notes": ["No rate is given where the highest saddle counted, with its zero-point energy, is under 2kT, or where it would pass kT/h, as the theory then fails.", "Its rates count the other saddle given too, while the barrier and the prefactor beside them are those of r²SCAN's highest alone. A height over it is from single points at both saddles, as the search left them, with spin tested only at a narrow gap."]}, {"hop": "the vacancy moves", "saddles_on_the_way": 1, "at_the_highest": "a rearrangement on the way", "film's_change": {"furthest_move": "O by 1.99 Å", "move_over_0.5_Å": "7 O, 1 Zn and 2 In", "bonds_broken": "2 In–O and 5 Zn–O", "bonds_made": "3 In–O, 2 Ga–O, 1 Sn–O and 4 Zn–O"}, "saddle": {"its_unstable_mode_moves_most": "O", "moving_O's_metals": "In at 2.13 Å (5 O), In at 2.17 Å (6 O), In at 2.35 Å (6 O)", "atoms_within_3.5_Å_of_the_moving_O_xyz": "O 0.00 0.00 0.00; In -1.26 1.53 -0.76; In -1.54 -1.04 1.13; In 2.27 0.45 -0.41; Ga 0.04 -1.18 -2.22; Zn 1.02 0.71 2.21; O -1.56 -0.23 -2.19; O 0.11 -1.12 2.47; O -2.70 0.64 0.55; O 1.84 -0.86 -1.99; O 2.42 -0.70 1.40; O 1.43 1.95 -1.70; O 1.92 2.05 1.08; Sn 1.44 -2.45 1.38; O -0.35 -3.22 0.88", "imaginary_wavenumber_cm⁻¹": 120}, "end": {"metals_about_the_emptied_site": "In3Zn"}, "end_over_the_start_eV": {"r²SCAN": 0.4, "HSE06": 0.44, "DD-PBE0": 0.44, "HISS": 0.61}, "barrier_eV": {"r²SCAN": 0.71, "HSE06": 0.7, "DD-PBE0": 0.71, "HISS": 0.83}, "barrier's_range_across_methods": {"eV": 0.13, "percent_of_their_mean": 17}, "zero-point_change_eV": -0.04, "rates": {"100 °C": {"prefactor_THz": 13.0, "log10_of_the_rate_per_second": {"r²SCAN": 3.5, "HSE06": 3.6, "DD-PBE0": 3.6, "HISS": 1.9}, "range_in_decades": 1.7}, "250 °C": {"prefactor_THz": 12.0, "log10_of_the_rate_per_second": {"r²SCAN": 6.2, "HSE06": 6.3, "DD-PBE0": 6.3, "HISS": 5.1}, "range_in_decades": 1.2}, "400 °C": {"prefactor_THz": 11.0, "log10_of_the_rate_per_second": {"r²SCAN": 7.7, "HSE06": 7.8, "DD-PBE0": 7.8, "HISS": 6.8}, "range_in_decades": 1.0}}, "notes": ["At the end, relaxing in HSE06 led to another structure, with a move of 0.6 Å, so that has no value."]}, {"hop": "the vacancy moves", "saddles_on_the_way": 2, "at_the_highest": "a rearrangement on the way", "film's_change": {"furthest_move": "In by 1.63 Å", "move_over_0.5_Å": "2 In, 8 O, 2 Zn and 1 Ga", "bonds_broken": "3 In–O and 2 Zn–O", "bonds_made": "7 In–O, 2 Ga–O and 4 Zn–O"}, "saddle": {"its_unstable_mode_moves_most": "In", "moving_O's_metals": "Ga at 1.81 Å (4 O), Ga at 1.86 Å (4 O), Zn at 2.00 Å (4 O)", "atoms_within_3.5_Å_of_the_moving_O_xyz": "O 0.00 0.00 0.00; Ga -1.56 -0.78 0.47; Ga 1.85 -0.16 0.02; Zn -0.27 1.91 -0.55; O 2.20 0.63 -1.57; O -2.30 -1.02 -1.25; O 2.26 0.23 1.80; O 2.14 -1.94 0.30; O -2.68 0.62 0.98; O -1.51 1.68 -1.99; In -0.67 -1.86 -2.35; O -0.85 2.80 1.07; O -1.98 -2.13 1.62; O -0.31 -3.38 -0.71", "imaginary_wavenumber_cm⁻¹": 30}, "end": {"metals_about_the_emptied_site": "In2Ga"}, "end_over_the_start_eV": {"r²SCAN": 0.29, "HSE06": 0.49, "DD-PBE0": 0.51, "HISS": 0.9}, "barrier_eV": {"r²SCAN": 0.74, "HSE06": 0.91, "DD-PBE0": 0.93, "HISS": 1.25}, "barrier's_range_across_methods": {"eV": 0.51, "percent_of_their_mean": 53}, "zero-point_change_eV": -0.09, "rates": {"100 °C": {"prefactor_THz": 67.0, "log10_of_the_rate_per_second": {"r²SCAN": 3.8, "HSE06": 1.6, "DD-PBE0": 1.3, "HISS": -3.1}, "range_in_decades": 6.9}, "250 °C": {"prefactor_THz": 45.0, "log10_of_the_rate_per_second": {"r²SCAN": 6.5, "HSE06": 4.9, "DD-PBE0": 4.7, "HISS": 1.6}, "range_in_decades": 4.9}, "400 °C": {"prefactor_THz": 38.0, "log10_of_the_rate_per_second": {"r²SCAN": 8.0, "HSE06": 6.8, "DD-PBE0": 6.6, "HISS": 4.2}, "range_in_decades": 3.8}}, "notes": ["At the saddle, a run in relaxed HSE06 failed."]}], "notes": ["At the start, relaxing in HSE06 led to another structure, with a move of 0.5 Å, so that has no value."]}, {"charge": "0", "start": {"vacant_O_site_in_the_perfect_film": {"its_metals_(and_how_many_O_each_has)": "Sn at 2.05 Å (6 O), Sn at 2.07 Å (6 O), In at 2.15 Å (6 O)", "Bader_charge_e": -1.3, "electron's_potential_energy_over_the_mean_at_O_eV": 0.15}, "trapped_electrons": {"of_the_highest_filled_level": "Sn with 5 O has 18% (and gains 0.63 e), Sn with 5 O has 14% (and gains 0.52 e)", "closest_of_those_metals": "Sn–Sn at 3.33 Å, against 3.79 in the perfect film"}}, "search": "13 relaxations at neighbouring places, 22 NEBs and 19 saddles", "ionising": "It can give electrons to the conduction band. In r²SCAN the lowest such way found has its top 0.13 eV over the start. That is only an upper bound, and has no rate, since the band lies well over its true edge at this k-point.", "hops": "None with a converged saddle and its electrons trapped all the way was found within about 3.5 eV, which doesn't show that there is none.", "notes": ["The search went on past any minimum in which its electrons stayed on the same two metals, or in the same lone pair of a Sn, Sb or Ge, and counted that as its own site."]}], "note_on_the_runs": "A run of rough relaxations has up to four, with the time of all and the steps of the longest.", "run_times": ["rough r²SCAN relaxations of a search, in our DFT code, 11 runs (144 atoms): 80 to 1,411 s each on 4 vCPUs (AMD EPYC, Intel Xeon).", "rough r²SCAN bands, with their saddles and descents, in our DFT code, 68 runs (144 atoms): 153 to 5,979 s each on 4 vCPUs (AMD EPYC, AMD EPYC 9755, Intel Xeon).", "r²SCAN saddle search and single point, in our DFT code, 4 runs (144 atoms): 317 to 657 s each on 8 vCPUs (AMD EPYC, Intel Xeon).", "single points in HSE06, DD-PBE0, HISS, with the search for lower states, in our DFT code, 6 runs (144 atoms): 35 to 43 s each on one H100.", "HSE06 saddle search and single point, in our DFT code, 2 runs (144 atoms): 27 to 34 s each on one H100.", "r²SCAN relaxation and single point, in our DFT code, 3 runs (144 atoms): 122 to 262 s each on 8 vCPUs (AMD EPYC, Intel Xeon).", "HSE06 relaxation and single point, in our DFT code, 3 runs (144 atoms): 21 to 29 s each on one H100.", "the whole cell's rough r²SCAN force constants, by finite differences, in our DFT code, 5 runs (144 atoms): 127 to 211 s each on one H100.", "single points in r²SCAN, HSE06, DD-PBE0, HISS, with the search for lower states, in our DFT code, 2 runs (144 atoms): 47 s each on one H100."]}